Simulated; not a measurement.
{"formula": "ScH2Br", "space_group": "R-3m", "property": "Bader charges", "method": {"name": "r²SCAN+rVV10, with Bader's analysis of the density", "program": "our DFT code", "known_error": "In our tests on over 100 crystals, our DFT code's and VASP's mean charges of an element differed by 0.01 e in the median, and by about 0.3 e at most, in perchlorates, where our DFT code's match a calculation with all the electrons."}, "notes": ["A Bader charge is not an oxidation state: in a salt it's usually smaller, and in an alloy it also counts how the atoms share the space.", "Our own script averages the atoms' charges, and gives any maximum of the density on a bond between two like atoms of a non-metal or metalloid to those atoms."], "caution": "The crystal's structure or ground state is in some doubt; see the notes after the results.", "values": {"mean_charges_e": {"Sc": 1.82, "H": -0.6, "Br": -0.62}, "mean_basin_volumes_Å3": {"Sc": 9.7, "H": 6.8, "Br": 29.2}}, "structure": {"cell": {"a": 3.489, "c": 29.875}, "sites": [["Sc", "6c", 0, 0, 0.1173], ["H", "6c", 0, 0, 0.1855], ["H", "6c", 0, 0, 0.4566], ["Br", "6c", 0, 0, 0.2784]], "relaxed_in": "r²SCAN+rVV10", "starting_structure": "a guess, made by putting other elements into another crystal's structure, and relaxing or resizing it with learned potentials"}, "ground_state": {"method": "r²SCAN+rVV10", "program": "our DFT code", "energy_above_hull_meV_per_atom": 0, "magnetic_order": "none"}, "notes_on_the_results": {"notes": ["The remaining notes are on the crystal's structure and ground state.", "In r²SCAN+rVV10, a gap as narrow as this crystal's is often half the real one, or less."]}, "run_times": {"this_property": ["Our DFT code, r²SCAN+rVV10 single point with Bader charges (8 atoms, 432 k-points): 19 s on 4 vCPUs (Intel Xeon)."]}}